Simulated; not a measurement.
{"series": "The slip by 1/2[1 -1 0] on (1 1 1), in the shuffle set in zinc-blende BAs, by free carriers", "what_changes": "the free carriers", "about": "These values are gathered from the members' own records, and the series may have further members that aren't given here. A pair of members is compared in the methods that have both. The methods disagree on it if two put it in opposite orders, each by more than any stated margin, and it's otherwise too close to tell if one is within that margin. Signs are counted likewise. A percentage is null where the mean size is within the margin. Agreement between methods doesn't show that they're right.", "quantities": [{"quantity": "the highest energy on the straight path, in mJ/m²", "methods_and_checks": [{"for": ["10×10²⁰ free electrons per cm³", "2×10²⁰ free electrons per cm³", "2×10²⁰ free holes per cm³", "10×10²⁰ free holes per cm³"], "about": "r²SCAN relaxed a member in the DFT code, with plane waves and PAW, and any other functional is a single point on that structure, scaled to its own volume but for HSE06 and TASK. The carriers have a uniform background of opposite charge in place of dopants, in the neutral crystal's lattice. The smearing weakens their binding, and a deep level can draw only on the carriers of this short cell. The energy of slip hasn't been checked against measurements. The effect of strain or of carriers hasn't been checked against measurements."}, {"for": ["none"], "about": "r²SCAN relaxed a member in the DFT code, with plane waves and PAW, and any other functional is a single point on that structure, scaled to its own volume but for HSE06 and TASK. The energy of slip hasn't been checked against measurements."}], "members": [{"member": "10×10²⁰ free electrons per cm³", "r2SCAN": 2605.0, "HSE06": 2793.0, "PBEsol": 2527.0, "LDA": 2610.0}, {"member": "2×10²⁰ free electrons per cm³", "r2SCAN": 3015.0, "HSE06": 3226.0, "PBEsol": 2842.0, "LDA": 2934.0}, {"member": "none", "r2SCAN": 3134.0, "HSE06": 3365.0, "PBEsol": 2940.0, "LDA": 3037.0}, {"member": "2×10²⁰ free holes per cm³", "r2SCAN": 3112.0, "HSE06": 3324.0, "PBEsol": 2919.0, "LDA": 3014.0}, {"member": "10×10²⁰ free holes per cm³", "r2SCAN": 3072.0, "HSE06": 3253.0, "PBEsol": 2888.0, "LDA": 2983.0}], "agreement": {"margin": 5.0, "all methods": {"on_each_member's_sign": {"agree": 5, "disagree": 0}, "on_each_pair's_order": {"agree": 10, "disagree": 0}}, "HSE06 against r2SCAN": {"on_each_member's_sign": {"agree": 5, "disagree": 0}, "on_each_pair's_order": {"agree": 10, "disagree": 0}, "mean_difference": 205.0, "mean_absolute_difference_as_percent_of_the_mean_size": 6.8, "mean_absolute_difference_in_changes_between_members_as_percent_of_their_mean_size": 10.7}, "PBEsol against r2SCAN": {"on_each_member's_sign": {"agree": 5, "disagree": 0}, "on_each_pair's_order": {"agree": 10, "disagree": 0}, "mean_difference": -164.0, "mean_absolute_difference_as_percent_of_the_mean_size": 5.5, "mean_absolute_difference_in_changes_between_members_as_percent_of_their_mean_size": 21.8}, "LDA against r2SCAN": {"on_each_member's_sign": {"agree": 5, "disagree": 0}, "on_each_pair's_order": {"agree": 10, "disagree": 0}, "mean_difference": -72.0, "mean_absolute_difference_as_percent_of_the_mean_size": 2.5, "mean_absolute_difference_in_changes_between_members_as_percent_of_their_mean_size": 19.2}}}, {"quantity": "the highest energy on the path that relaxes sideways, in mJ/m²", "methods_and_checks": [{"for": ["10×10²⁰ free electrons per cm³", "2×10²⁰ free electrons per cm³", "2×10²⁰ free holes per cm³", "10×10²⁰ free holes per cm³"], "about": "r²SCAN relaxed a member in the DFT code, with plane waves and PAW, and any other functional is a single point on that structure, scaled to its own volume but for HSE06 and TASK. The carriers have a uniform background of opposite charge in place of dopants, in the neutral crystal's lattice. The smearing weakens their binding, and a deep level can draw only on the carriers of this short cell. The energy of slip hasn't been checked against measurements. The effect of strain or of carriers hasn't been checked against measurements."}, {"for": ["none"], "about": "r²SCAN relaxed a member in the DFT code, with plane waves and PAW, and any other functional is a single point on that structure, scaled to its own volume but for HSE06 and TASK. The energy of slip hasn't been checked against measurements."}], "members": [{"member": "10×10²⁰ free electrons per cm³", "r2SCAN": 2460.0, "HSE06": 2637.0, "PBEsol": 2330.0, "LDA": 2400.0}, {"member": "2×10²⁰ free electrons per cm³", "r2SCAN": 2851.0, "HSE06": 3050.0, "PBEsol": 2636.0, "LDA": 2717.0}, {"member": "none", "r2SCAN": 2962.0, "HSE06": 3174.0, "PBEsol": 2732.0, "LDA": 2818.0}, {"member": "2×10²⁰ free holes per cm³", "r2SCAN": 2948.0, "HSE06": 3145.0, "PBEsol": 2716.0, "LDA": 2801.0}, {"member": "10×10²⁰ free holes per cm³", "r2SCAN": 2912.0, "HSE06": 3083.0, "PBEsol": 2695.0, "LDA": 2781.0}], "agreement": {"margin": 5.0, "all methods": {"on_each_member's_sign": {"agree": 5, "disagree": 0}, "on_each_pair's_order": {"agree": 10, "disagree": 0}}, "HSE06 against r2SCAN": {"on_each_member's_sign": {"agree": 5, "disagree": 0}, "on_each_pair's_order": {"agree": 10, "disagree": 0}, "mean_difference": 191.0, "mean_absolute_difference_as_percent_of_the_mean_size": 6.8, "mean_absolute_difference_in_changes_between_members_as_percent_of_their_mean_size": 9.4}, "PBEsol against r2SCAN": {"on_each_member's_sign": {"agree": 5, "disagree": 0}, "on_each_pair's_order": {"agree": 10, "disagree": 0}, "mean_difference": -205.0, "mean_absolute_difference_as_percent_of_the_mean_size": 7.2, "mean_absolute_difference_in_changes_between_members_as_percent_of_their_mean_size": 19.9}, "LDA against r2SCAN": {"on_each_member's_sign": {"agree": 5, "disagree": 0}, "on_each_pair's_order": {"agree": 10, "disagree": 0}, "mean_difference": -123.0, "mean_absolute_difference_as_percent_of_the_mean_size": 4.4, "mean_absolute_difference_in_changes_between_members_as_percent_of_their_mean_size": 17.0}}}]}